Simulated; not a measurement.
{"material": "amorphous Si₇₃Al₁₇Ti₁₀ oxynitride with 33% N", "family": "silicate, aluminate and oxynitride glasses", "design": {"Al": 17, "Mg": 0, "Sr": 0, "La": 0, "Y": 0, "Sc": 0, "Ta": 0, "Ti": 10, "nitrogen": 33}, "nominal_atomic_percent": {"Si": 27.61, "Al": 6.43, "Ti": 3.78, "O": 41.66, "N": 20.52}, "method": "One small cell of this glass, which a learned potential quenched from the melt. r²SCAN in the DFT code relaxed the atoms without spin, in a cell whose volume the potential had set, and HSE06 was run on the result. A gap lies between a cell's highest filled and lowest empty levels at Γ, so tail and defect states count. The formation energy is from the elements' crystals and O₂ and N₂ molecules, with no correction. The quench is many orders of magnitude faster than any real melt's, and the glass has no hydrogen or pores, so a deposited film may be denser or lighter. This composition may crystallise, unmix or lose nitrogen when it is really melted.", "check_against_measurements": "None of these values has been checked against measurements.", "atoms_in_the_cell": {"Al": 5, "N": 17, "O": 34, "Si": 23, "Ti": 3}, "shows_crystalline_order": false, "formation_energy_ev_per_atom": -2.248, "r2scan_gap_ev": 1.665, "hse06_gap_ev": 2.847, "relaxation": {"converged": true, "steps": 6, "energy_change_ev": -0.2, "largest_force_left_ev_per_angstrom": 0.058}, "structure_from_the_learned_potential": {"cubic_cell_side_angstrom": 10.173, "positions_angstrom": {"Al": [[9.177, 5.207, 1.502], [8.8, 6.203, 5.054], [4.087, 4.643, 2.16], [6.144, 0.877, 5.388], [9.194, 9.821, 8.814]], "N": [[3.19, 1.733, 8.109], [4.188, 6.007, 7.559], [7.31, 9.751, 4.797], [6.024, 6.995, 2.335], [1.603, 8.63, 1.89], [3.175, 6.327, 2.308], [2.906, 0.695, 2.968], [9.105, 3.375, 0.94], [6.766, 8.059, 7.237], [6.852, 6.252, 5.103], [2.928, 0.461, 0.063], [3.547, 3.433, 3.401], [3.779, 8.039, 4.085], [4.61, 3.407, 6.131], [1.98, 4.05, 6.974], [2.482, 7.112, 9.831], [5.17, 5.117, 0.525]], "O": [[9.95, 2.767, 5.825], [6.752, 1.901, 6.692], [2.733, 9.065, 7.911], [0.945, 2.78, 3.429], [6.777, 4.672, 7.299], [8.47, 3.053, 3.454], [9.045, 7.816, 5.561], [2.919, 5.726, 5.174], [5.732, 3.002, 8.827], [5.62, 4.652, 3.404], [9.742, 5.221, 6.096], [7.667, 9.292, 9.566], [9.801, 3.657, 8.361], [3.908, 2.999, 0.476], [9.61, 0.843, 4.226], [1.409, 9.345, 4.664], [5.113, 9.77, 8.72], [0.521, 6.045, 1.319], [8.388, 5.706, 3.185], [1.402, 2.888, 10.089], [9.304, 8.825, 3.052], [7.885, 5.972, 0.58], [2.535, 1.825, 5.328], [5.789, 7.407, 9.691], [0.305, 8.596, 8.935], [7.942, 0.852, 2.248], [1.629, 6.771, 7.319], [9.615, 1.212, 9.466], [4.554, 0.132, 5.728], [6.51, 2.832, 1.283], [8.753, 9.897, 7.145], [1.016, 6.997, 3.87], [4.237, 8.893, 1.529], [5.849, 2.052, 4.107]], "Si": [[5.496, 3.412, 0.167], [0.695, 8.575, 3.402], [6.74, 5.912, 3.499], [3.558, 0.089, 8.637], [0.2, 3.959, 6.857], [2.766, 2.115, 9.792], [4.467, 7.688, 2.569], [6.393, 6.399, 0.746], [2.854, 9.849, 1.586], [8.016, 2.469, 1.932], [6.412, 8.783, 8.748], [2.663, 5.627, 6.782], [9.758, 2.426, 4.273], [9.952, 2.75, 9.74], [8.003, 8.882, 6.169], [2.451, 2.199, 3.663], [8.427, 10.129, 3.558], [3.056, 2.708, 6.659], [1.787, 7.014, 1.235], [2.63, 6.747, 3.997], [4.945, 3.336, 4.368], [6.023, 3.217, 7.215], [1.673, 7.928, 8.481]], "Ti": [[6.107, 6.303, 6.774], [4.138, 6.339, 9.349], [3.2, 9.831, 4.649]]}}, "structure_relaxed_by_dft": {"cubic_cell_side_angstrom": 10.173, "positions_angstrom": {"Al": [[9.179, 5.192, 1.485], [8.807, 6.214, 5.093], [4.124, 4.694, 2.185], [6.174, 0.903, 5.385], [9.164, 9.812, 8.83]], "N": [[3.198, 1.719, 8.092], [4.117, 5.973, 7.619], [7.317, 9.753, 4.788], [6.04, 7.004, 2.324], [1.626, 8.646, 1.911], [3.194, 6.357, 2.32], [2.933, 0.711, 2.971], [9.118, 3.359, 0.936], [6.746, 8.032, 7.214], [6.861, 6.278, 5.113], [2.911, 0.449, 0.049], [3.556, 3.462, 3.389], [3.803, 8.086, 4.09], [4.625, 3.425, 6.138], [1.954, 4.031, 6.948], [2.456, 7.098, 9.817], [5.175, 5.095, 0.534]], "O": [[9.953, 2.712, 5.823], [6.795, 1.962, 6.668], [2.7, 9.049, 7.908], [0.949, 2.791, 3.42], [6.756, 4.728, 7.341], [8.474, 3.025, 3.447], [9.066, 7.82, 5.592], [2.941, 5.785, 5.197], [5.753, 2.988, 8.827], [5.63, 4.676, 3.432], [9.717, 5.185, 6.105], [7.641, 9.252, 9.574], [9.774, 3.615, 8.347], [3.908, 2.975, 0.453], [9.636, 0.821, 4.177], [1.434, 9.343, 4.698], [5.099, 9.731, 8.71], [0.53, 6.041, 1.326], [8.382, 5.695, 3.189], [1.408, 2.881, 10.052], [9.322, 8.815, 3.053], [7.882, 5.943, 0.55], [2.571, 1.838, 5.299], [5.775, 7.377, 9.691], [0.27, 8.577, 8.946], [7.954, 0.828, 2.219], [1.562, 6.774, 7.295], [9.625, 1.181, 9.494], [4.584, 0.163, 5.752], [6.514, 2.83, 1.287], [8.694, 9.902, 7.165], [1.037, 7.021, 3.881], [4.267, 8.915, 1.524], [5.86, 2.08, 4.111]], "Si": [[5.492, 3.391, 0.165], [0.71, 8.605, 3.431], [6.751, 5.935, 3.508], [3.553, 0.06, 8.625], [0.165, 3.909, 6.849], [2.768, 2.098, 9.766], [4.488, 7.723, 2.583], [6.396, 6.386, 0.738], [2.874, 9.857, 1.587], [8.026, 2.448, 1.926], [6.402, 8.747, 8.74], [2.604, 5.626, 6.789], [9.765, 2.402, 4.258], [9.949, 2.722, 9.733], [7.994, 8.883, 6.156], [2.451, 2.225, 3.646], [8.427, 10.113, 3.545], [3.084, 2.716, 6.65], [1.783, 7.033, 1.246], [2.651, 6.802, 4.006], [4.944, 3.341, 4.376], [6.052, 3.246, 7.229], [1.619, 7.925, 8.461]], "Ti": [[6.046, 6.307, 6.733], [4.106, 6.332, 9.372], [3.212, 9.898, 4.679]]}}, "run_times": ["a learned potential's quench at 7 K/ps in LAMMPS, 4 melts to a run, 4 runs (399 to 402 atoms): 3,617 to 3,711 s each on 4 vCPUs (AMD EPYC).", "a learned potential's quench of 6 small cells in LAMMPS (82 atoms): 282 s on 4 vCPUs (AMD EPYC).", "r²SCAN relaxation, 6 runs (79 to 82 atoms): 19 to 64 s each on 16 vCPUs (AMD EPYC).", "r²SCAN single point, 6 runs (79 to 82 atoms): 8 to 25 s each on 16 vCPUs (AMD EPYC, Intel Xeon).", "HSE06 single point, 6 runs (79 to 82 atoms): 24 to 111 s each on 16 vCPUs (AMD EPYC, Intel Xeon)."]}